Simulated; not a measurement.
{"property": "how strain changes a point defect's energies", "host": "hexagonal La2O3", "formula": "La2O3", "defect": "Al on a site of La paired with Si on a site of La", "symbol": "Al_La–Si_La", "method": "Plane-wave PAW DFT, in a supercell of 120 sites with one k-point away from Γ, Gaussian smearing of 0.01 eV and no symmetry, at 0 K and without vibrations, dispersion or spin–orbit coupling. Each charge starts from its own lowest site, structure and spin, which a search of many sites, rebonded shapes and random moves had found in r²SCAN and HSE06, without strain and with an older build. HSE06 relaxed the atoms to 0.005 eV/Å without strain, and to 0.01 at each strain of the series. DD-r²SCAN and r²SCAN each moved the atoms again, without strain. Each method has its own lattice and elastic constants, and its cutoff's middle is 510 eV in HSE06, 570 eV in DD-r²SCAN and 570 eV in r²SCAN. DD-r²SCAN is a dielectric-dependent global hybrid on r²SCAN, whose 22.5% of exact exchange is the inverse of r²SCAN's optical permittivity. Each relaxed cell was searched for lower electronic states. A strained one starts from the unstrained structure and magnetic order, so another form may come lower under strain. Dipoles come from the stress less the perfect supercell's, averaged over the defect's own symmetry. Charged formation energies have Kumagai and Oba's correction, with r²SCAN's static permittivity and its slope in the strain. Their dipoles take the band edge's own slope, in place of the program's estimated offset.", "known_error": "Against measurements, and as a share of their mean size, HSE06 missed the volumes of 12 dopants in Si, Ge, GaAs and diamond by 20% on average, the pressure shifts of 16 levels in Si, Ge, GaAs and InP by 19%, and the traceless dipoles of 6 defects in Si and diamond by 26%, with every clear sign right. Most of those levels' shifts are largely the band's own. No other host was checked, and so no oxide or nitride.", "definitions": "Strain and stress are positive in tension. The conventional cell's a lies along x and its b in the plane of x and y, and tensors are listed as xx, yy, zz, yz, xz and xy. The elastic dipole is minus the formation energy's slope in the strain, with the atoms' chemical potentials fixed. The relaxation volume is that energy's slope in the pressure, where 1 Å³ is 6.24 meV/GPa. It's the crystal's change of volume at a fixed number of sites. An atom's listed neighbours are only its nearest, and may leave out bonds that are over about a tenth longer. A charged defect's values depend on where its electrons go, and have the Fermi level tied to the valence band's top unless they name the conduction band. Where a strain splits either edge, dipoles and slopes take its mean, while the series takes the highest valence state and the lowest conduction one. In this host two valleys of the valence band's top are nearly level, so its slope is a blend of theirs. Under biaxial strain the crystal is a film on the named plane with a free face, and under uniaxial stress a bar along the named direction with free sides, both by linear elasticity. Planes or directions that are alike in HSE06 are listed apart where another method tells them apart. They may be alike only by chance. Otherwise that method's state has less symmetry, or a slight distortion was averaged away in HSE06, and then which of them is singled out is arbitrary. Slopes are for the printed orientation under each equivalent plane or direction. The series takes at each sign the one that lowers the energy most, as if the defect could turn. The values hold only for the printed form and its copies under the host's symmetry. Any form on an unlike site or along an unlike bond wasn't strained, though it can lie close in energy and have slopes of the other sign.", "notes": ["By the search it can also take the charge +1 and +2, at which it wasn't strained.", "In HSE06 even the far atoms around the charge -1 moved by a mean 0.11 Å, so its dipole probably depends on the supercell."], "host_crystal": {"space_group": "P-3m1", "a_b_c_Å": {"HSE06": [3.919, 3.919, 6.139], "DD-r²SCAN": [3.923, 3.923, 6.111], "r²SCAN": [3.935, 3.935, 6.127]}, "volume_per_atom_Å3": {"HSE06": 16.33, "DD-r²SCAN": 16.29, "r²SCAN": 16.43}, "bulk_modulus_GPa": {"HSE06": 117, "DD-r²SCAN": 121, "r²SCAN": 116}, "elastic_constants_in_HSE06_GPa": {"C11": 215, "C12": 127, "C13": 83, "C14": 35, "C24": -35, "C33": 138, "C44": 63, "C56": 35, "C66": 44}, "band_gap_eV": {"HSE06": 5.28, "DD-r²SCAN": 6.05, "r²SCAN": 4.23}, "gap_under_pressure_meV_per_GPa": {"HSE06": 5.2, "DD-r²SCAN": 3.0, "r²SCAN": 1.8}, "dipole_to_add_per_unit_charge_for_the_conduction_band_in_HSE06_eV": [3.6, 3.6, -1.3, 0.0, 0.0, 0.0]}, "states": [{"charge": -1, "net_spin_μB": 0, "structure_in_HSE06": {"point_group_within_0.1_Å": "1", "in_words": "One Al has 4 O at 1.76 to 1.80 Å, and lies 0.80 Å from a site of La, which in the perfect crystal has 7 neighbours at a mean 2.53 Å. One Si has 3 O at 1.71 to 1.78 Å, and lies 0.94 Å from a site of La, which in the perfect crystal has 7 neighbours at a mean 2.53 Å. The host's other largest moves are O by 0.97 Å, La by 0.95 Å, O by 0.88 Å and O by 0.74 Å.", "nearest_atoms_Å": ["Si 1.38 -1.92 0.56", "Al -1.38 1.92 -0.56", "O 2.30 -0.85 -0.39", "O 0.91 -3.27 -0.38", "O -1.51 0.25 -0.02", "O 2.68 -2.67 1.52", "O -1.37 1.77 -2.35", "O 0.17 2.83 -0.44", "O -2.88 2.90 -0.42", "La -0.99 -0.25 2.39", "O 0.59 -1.47 -3.18", "O -1.33 -0.30 6.61"]}, "Bader_charges_and_volumes_in_HSE06": "Al +2.54 e and 3.9 Å³; Si +1.85 e and 12.5 Å³; the perfect host's La +2.13 e and 18.6 Å³; the perfect host's O -1.42 e and 14.8 Å³", "elastic_dipole_eV": {"HSE06": [2.2, -4.8, 7.4, 4.4, -0.4, -2.0], "DD-r²SCAN": [-2.0, -7.5, 4.2, 4.0, -0.3, -1.9], "r²SCAN": [-1.3, -6.5, 3.8, 3.8, -0.3, -1.8]}, "relaxation_volume_Å3": {"HSE06": 5.6, "DD-r²SCAN": 1.3, "r²SCAN": 1.4}, "relaxation_volume_with_the_Fermi_level_at_the_conduction_band_Å3": {"HSE06": 4.7, "DD-r²SCAN": 0.8, "r²SCAN": 1.1}, "slopes_of_the_formation_energy": {"meV_per_%_of_biaxial_strain": {"(0 0 1)": {"HSE06": 116, "DD-r²SCAN": 148, "r²SCAN": 126}}, "meV_per_%_of_strain_under_uniaxial_stress": {"[1 0 0]": {"HSE06": 3, "DD-r²SCAN": 16, "r²SCAN": 13}, "[1 1 0]": {"HSE06": 54, "DD-r²SCAN": 59, "r²SCAN": 53}, "[0 1 0]": {"HSE06": 2, "DD-r²SCAN": 10, "r²SCAN": 6}}}}], "agreement_of_the_methods": "Each of the defect's volumes and slopes has 3 methods. Of the 6 that aren't close to zero, they agree on every sign, and their range is a median 79% of the largest size.", "series_in_HSE06": {"hydrostatic_pressure": {"volume_change_%": [-1.5, 0.0, 1.5], "pressure_GPa": [1.81, 0.0, -1.7], "band_gap_eV": [5.284, 5.28, 5.272], "charge_-1": {"change_in_formation_energy_meV": [28, 0, -86], "mean_distance_from_Al_to_its_4_nearest_O_Å": [1.788, 1.79, 1.792], "mean_distance_from_Si_to_its_3_nearest_O_Å": [1.733, 1.733, 1.733]}}, "biaxial_strain_on_(0 0 1)": {"strain_%": [-2.0, -1.0, 0.0, 1.0, 2.0], "stress_GPa": [-5.24, -2.52, 0.0, 2.3, 4.39], "volume_change_per_unit_strain": 0.79, "band_gap_eV": [5.377, 5.353, 5.28, 5.163, 5.05], "rise_of_the_valence_top_beyond_its_mean_slope_meV": [62, 15, 0, 29, 56], "charge_-1": {"change_in_formation_energy_meV": [-469, -174, 0, 35, -24], "mean_distance_from_Al_to_its_4_nearest_O_Å": [1.78, 1.785, 1.79, 1.793, 1.796], "mean_distance_from_Si_to_its_3_nearest_O_Å": [1.737, 1.736, 1.733, 1.729, 1.724]}}, "uniaxial_stress_along_[1 0 0]_unless_another_is_named": {"strain_%": [-1.0, 0.0, 1.0], "stress_GPa": [-0.83, 0.0, 0.81], "volume_change_per_unit_strain": 0.13, "band_gap_eV": [5.257, 5.28, 5.249], "rise_of_the_valence_top_beyond_its_mean_slope_meV": [35, 0, 14], "charge_-1": {"direction": ["[1 1 0]", null, "[0 1 0]"], "change_in_formation_energy_meV": [-111, 0, -25], "mean_distance_from_Al_to_its_4_nearest_O_Å": [1.789, 1.79, 1.79], "mean_distance_from_Si_to_its_3_nearest_O_Å": [1.733, 1.733, 1.733]}}}, "run_times": ["HSE06 relaxation and search for lower states of the perfect supercell, in the DFT code (120 atoms): 48 s on one H200.", "HSE06 relaxation and search for lower states, in the DFT code (120 atoms): 33 s on one H100.", "HSE06 relaxations and searches for lower states under strain of the perfect supercell, in the DFT code, 4 runs (120 atoms): 47 to 87 s each on one H200.", "HSE06 relaxations and searches for lower states under strain, in the DFT code (120 atoms): 208 s on one H100.", "DD-r²SCAN relaxation and search for lower states of the perfect supercell, in the DFT code (120 atoms): 39 s on one H200.", "DD-r²SCAN relaxation and search for lower states, in the DFT code (120 atoms): 42 s on one H100.", "r²SCAN relaxation and search for lower states of the perfect supercell, in the DFT code (120 atoms): 177 s on 8 vCPUs (AMD EPYC).", "r²SCAN relaxation and search for lower states, in the DFT code (120 atoms): 310 s on 8 vCPUs (AMD EPYC 9755)."]}